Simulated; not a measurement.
{"property": "segregation of a dopant, solute or vacancy to a planar fault", "host": "GaSb", "host_structure": "zinc-blende", "fault": "coherent twin boundary on (1 1 1)", "guest": "Ge on a site of Sb, at a charge of −1", "series": ["Guests on sites of Sb at the coherent twin boundary on (1 1 1) in zinc-blende GaSb"], "definition": "A segregation energy is that of the cell with the guest at a site, less that with it at the reference, 8.4 Å from the fault's middle. A negative one means that the fault binds the guest. The twin is a rotated one, which keeps the crystal's polarity. The cell has a uniform background of opposite charge, and no free carriers. The record is for this charge alone, which needn't be the stable one. The fault is polar: in r²SCAN an electron's potential energy steps by −0.009 eV across it, as the height rises towards the cation face. So a negative guest lies 0.009 eV higher anywhere below the fault, until free carriers screen the step. Its energies are shifted to count from the crystal on the other side, with the repeated cell's own field taken out. Every method takes r²SCAN's step, so they agree more than they otherwise would.", "method": "r²SCAN, with plane waves and PAW, in a fixed periodic cell of 240 sites, in which the faults lie 18 Å apart and the guest 15.0 Å from its images. The learned potential PET-MAD, which knows no charge, relaxed 20 starts, with the guest or its neighbours pushed off each site. r²SCAN relaxed every atom, from each ideal site, shaken and without symmetry. The plane waves faded out smoothly about a cutoff of 360 eV, with Gaussian smearing of 0.01 eV, and energies are taken to zero width. The k-mesh was 2×2×1, shifted off Γ. The DFT code's search for lower electronic states ran on each final structure, and included magnetic ones. HSE06 and PBEsol repeated the main sites as single points on r²SCAN's structures, at 300 and 300 eV. The structures were scaled by 0.997 for PBEsol, which brings the pure host to that functional's own volume. There is no spin–orbit coupling, and no vibration or temperature. Neighbours are listed out to 3.24 Å, or to 1.22 times the nearest one's distance if that is more.", "known_errors": "No segregation energy has been checked against a measurement. Wider or longer cells moved ten guests' energies by 0.003 eV (3%) on average, and at most by 0.019. A search with about three times the starts, and harder shakes, changed one of 32 cases drawn at random by over 0.01 eV: an interstitial H, by 0.08. None of those guests had a lone pair.", "segregation_energy_on_the_site_nearest_the_fault's_middle_eV": {"r2SCAN": 0.037, "HSE06": 0.031, "PBEsol": 0.034}, "agreement": "The methods agree on the sign. They span 0.006, or 18% of their mean size.", "lowest_site_near_the_fault": {"height_ang": 4.88, "segregation_energy_eV": {"r2SCAN": 0.001, "HSE06": 0.001, "PBEsol": 0.0}}, "sites": [{"height_ang": 1.34, "segregation_energy_eV": {"r2SCAN": 0.037, "HSE06": 0.031, "PBEsol": 0.034}, "r2SCAN": {"without_the_guest": {"stacking": "hexagonal", "neighbours_ang": "3 Ga at 2.656, 1 Ga at 2.672", "bader_charge_e": -0.38}, "neighbours_ang": "3 Ga at 2.460, 1 Ga at 2.476", "move_off_the_site_ang": 0.01, "bader_charge_e": -0.35, "gap_on_a_mesh_that_misses_the_band_edges_eV": 1.01}}, {"height_ang": -2.22, "segregation_energy_eV": {"r2SCAN": 0.029, "HSE06": 0.026, "PBEsol": 0.03}, "r2SCAN": {"without_the_guest": {"stacking": "cubic", "neighbours_ang": "4 Ga at 2.656", "bader_charge_e": -0.38}, "neighbours_ang": "4 Ga at 2.460", "move_off_the_site_ang": 0.0, "bader_charge_e": -0.35, "gap_on_a_mesh_that_misses_the_band_edges_eV": 1.01}}, {"height_ang": 4.88, "segregation_energy_eV": {"r2SCAN": 0.001, "HSE06": 0.001, "PBEsol": 0.0}, "r2SCAN": {"without_the_guest": {"stacking": "cubic", "neighbours_ang": "4 Ga at 2.654", "bader_charge_e": -0.38}, "neighbours_ang": "4 Ga at 2.459", "move_off_the_site_ang": 0.0, "bader_charge_e": -0.34, "gap_on_a_mesh_that_misses_the_band_edges_eV": 1.01}}, {"height_ang": -5.76, "segregation_energy_eV": {"r2SCAN": 0.008}, "r2SCAN": {"without_the_guest": {"stacking": "cubic", "neighbours_ang": "4 Ga at 2.655", "bader_charge_e": -0.38}, "neighbours_ang": "4 Ga at 2.460", "move_off_the_site_ang": 0.0, "bader_charge_e": -0.35, "gap_on_a_mesh_that_misses_the_band_edges_eV": 1.01}}, {"height_ang": 8.42, "role": "the reference", "stands_at_eV": 0.0, "r2SCAN": {"without_the_guest": {"stacking": "cubic", "neighbours_ang": "4 Ga at 2.655", "bader_charge_e": -0.38}, "neighbours_ang": "4 Ga at 2.460", "move_off_the_site_ang": 0.0, "bader_charge_e": -0.35, "gap_on_a_mesh_that_misses_the_band_edges_eV": 1.02}}], "clean_fault_r2SCAN": {"energy_mJ_per_m2": 21.5, "expansion_along_the_normal_ang": 0.014, "volume_for_each_site_ang3": 28.85}, "perfect_crystal_r2SCAN": {"space_group": "F-43m (216)", "unstrained_cell_to_which_the_indices_refer": {"a_ang": 6.132, "b_ang": 6.132, "c_ang": 6.132, "alpha": 90.0, "beta": 90.0, "gamma": 90.0}, "bulk_modulus_at_fixed_shape_and_sites_GPa": 54, "unstrained_gap_eV": 0.42}, "structures_r2SCAN": {"about": "The atoms are those nearest the guest, in Å from it, with z along the fault's normal.", "cell_ang": [[13.009, -7.511, 0.0], [0.0, 15.021, 0.0], [0.0, 0.0, 35.433]], "at_a_height_of_1.34_ang": ["Ge 0.000 0.000 0.000", "Ga 2.008 1.160 0.819", "Ga -0.002 -2.320 0.820", "Ga -2.009 1.160 0.820", "Ga 0.000 0.002 -2.476", "Sb 2.159 1.247 3.491", "Sb 0.001 -2.492 3.492", "Sb -2.158 1.247 3.492", "Sb 4.295 0.013 0.010", "Sb -2.138 -3.725 0.011", "Sb 2.136 -3.726 0.010", "Sb -4.295 0.013 0.010", "Sb 2.158 3.714 0.010", "Sb -2.159 3.714 0.010", "Sb -0.001 -2.465 -3.532", "Sb 2.136 1.235 -3.533", "Sb -2.137 1.236 -3.532"], "at_the_reference": ["Ge 0.000 0.000 0.000", "Ga -0.001 0.000 -2.459", "Ga 2.010 1.160 0.813", "Ga -0.001 -2.322 0.813", "Ga -2.011 1.160 0.813", "Sb 2.158 1.246 3.490", "Sb -2.136 -1.233 -3.508", "Sb 2.136 -1.233 -3.508", "Sb 0.000 -2.492 3.490", "Sb 0.000 2.466 -3.508", "Sb -2.159 1.246 3.490", "Sb 2.158 3.714 0.009", "Sb 4.296 0.012 0.009", "Sb -2.138 -3.727 0.009", "Sb 2.137 -3.726 0.009", "Sb -4.296 0.012 0.009", "Sb -2.159 3.714 0.009"]}, "run_times": ["r²SCAN relaxation of the perfect crystal, in the DFT code (2 atoms): 9 s on 8 vCPUs (AMD EPYC).", "r²SCAN relaxation of a fault, with single points of it and of the perfect crystal, in the DFT code, 2 runs (20 to 40 atoms): 244 to 371 s each on 16 vCPUs (AMD EPYC, Intel Xeon).", "a search of a guest's sites and forms on the learned potential PET-MAD (240 atoms): 87 s on 16 vCPUs (Intel Xeon).", "r²SCAN runs of the wide cell without a guest, in the DFT code, 2 runs (240 atoms): 93 to 748 s each on 16 vCPUs (AMD EPYC 9755, Intel Xeon).", "r²SCAN relaxation and single point of a guest at one site, in the DFT code, 5 runs (240 atoms): 819 to 1,464 s each on 16 vCPUs (AMD EPYC, Intel Xeon).", "HSE06 single points on r²SCAN's structures, in the DFT code (240 atoms): 162 s on one H100.", "PBEsol search for the perfect crystal's volume, in the DFT code (2 atoms): 5 s on 8 vCPUs (AMD EPYC).", "PBEsol single points on r²SCAN's structures, in the DFT code, 4 runs (240 atoms): 18 to 20 s each on one H100."]}